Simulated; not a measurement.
{"property": "nucleation of a metal on a surface: a small cluster, flat against heaped", "metal": "Ag", "atoms": 6, "substrate": "bare monoclinic HfO₂(-111)", "series": ["Ag clusters on bare monoclinic HfO₂(-111), by the number of atoms", "Clusters of 6 atoms on bare monoclinic HfO₂(-111), by the metal", "Clusters of 6 Ag atoms, by the substrate"], "slab": "The slab was cut from the bulk crystal, with 3 trilayers, of which the lowest is held. Its back is bare and relaxed. Its cell has 108 atoms.", "method": "Plane-wave PAW DFT, with a dipole correction, a 2×2 k-mesh and 0.03 eV of Gaussian smearing, from which the energies are extrapolated to none. r²SCAN+rVV10 (cutoff 570 eV) chose the structures. PBEsol (510 eV) and rev-vdW-DF2 (510 eV) relaxed those again wherever they give a value, with no wider search. All are on r²SCAN+rVV10's lattice. HSE06+D3(BJ) (510 eV) gives single points on r²SCAN+rVV10's structures. In the DFT code each final energy had a search for lower electronic states with collinear spins, which doesn't try every magnetic order. There is no spin–orbit, zero-point or thermal term, and no vibrations were calculated. The free atom is in each method's lowest state, which needn't be the real atom's.", "search": "The learned potentials PET-MAD-S v1.6.0 and PET-OMat-S v1.0.0 (with D3) and a third one relaxed 490 random, grown and altered starts, and any that split or came within 4.3 Å of its periodic image was dropped. r²SCAN+rVV10 at 450 eV on a 1×1 k-mesh shifted off Γ began to relax 23 of their low structures, and went on with 9, of which 3 had the full settings. A potential also chose some of the relaxations' steps, but every structure here ends on DFT's own forces (at most 0.06 eV/Å, or 0.08 in the other relaxed methods).", "definitions": "A cluster is heaped if an atom sits on top of others, or stands over 1.2 Å above one and clearly further from the slab, so an upright one counts. Any other is called flat, and can be tilted, puckered or even three-dimensional. Either may be a saddle. One under which a bond of the slab has parted counts apart, as reacted. Reactions, alloying and defects weren't searched for. But for their difference, the energies are of the lower of flat and heaped, and a positive binding is a gain.", "known_errors": "This method missed our own marks against measurements. In r²SCAN+rVV10, dimers' binding on metals had a median error of 47% (0.09 eV; always guessing the measured median gives 34%), too strong in 6 of 14, with the right sign in 10 of 11 changes over 0.1 eV. Lone atoms' binding, nearly all on metals, had a median error of 26% (0.53 eV; always guessing the measured median gives 15%), too strong in 21 of 26, with the right sign in 48 of 62 changes over 0.1 eV. Whether the flat cluster of six is the lower gave the observed wetting in 50 of 59 pairs, and wrongly said 'wets' in 9 and 'does not wet' in 0, while guessing that metals alone are wetted gets 50. No nitride, silica or passivated face was among these. A search of twice the effort from another seed, on 25 random pairs of this sort, ended over 0.1 eV lower for 8 of 129 structures and as much higher for 1 (by at most 1.2 eV, or 11% of that one's binding against free atoms). It found 6 forms that the first hadn't, and missed 3. With a denser mesh (and a metal one layer thicker) or a wider sheet, the binding per atom of 12 clusters of four against free atoms moved by at most 0.09 eV (2%). Heaped less flat moved by at most 0.11 eV (10% of its mean size), but for one case whose new search missed the lowest heap, by 2.0 eV.", "note": "Its flat form's atoms differ in height by 0.9 Å, so that form isn't a level layer.", "energies_eV": {"heaped less flat, for the whole cluster (positive if flat is lower)": {"r²SCAN+rVV10": -0.05, "PBEsol": -0.04, "rev-vdW-DF2": -0.08, "HSE06+D3(BJ)": 0.0}, "binding per atom, against lone adatoms": {"r²SCAN+rVV10": 1.12, "PBEsol": 1.25, "rev-vdW-DF2": 1.13, "HSE06+D3(BJ)": 1.1}, "binding of the last atom, against a lone adatom": {"r²SCAN+rVV10": 1.66, "PBEsol": 1.88, "rev-vdW-DF2": 1.75}, "energy per atom over the bulk metal": {"r²SCAN+rVV10": 1.07, "PBEsol": 1.08, "rev-vdW-DF2": 0.95}, "binding per atom, against free atoms": {"r²SCAN+rVV10": 2.1, "PBEsol": 2.01, "rev-vdW-DF2": 1.82, "HSE06+D3(BJ)": 1.91}, "binding against two clusters, of 4 and 2 atoms": {"r²SCAN+rVV10": 1.02, "PBEsol": 1.15, "rev-vdW-DF2": 0.91, "HSE06+D3(BJ)": 0.89}, "binding against two clusters, of 3 and 3 atoms": {"r²SCAN+rVV10": 1.81, "PBEsol": 1.98, "rev-vdW-DF2": 1.85}}, "agreement_on_the_sign": {"heaped less flat, for the whole cluster (positive if flat is lower)": "too close to tell, as a value is within 0.05 eV of zero", "binding per atom, against lone adatoms": "all 4 methods agree"}, "structures_in_r²SCAN+rVV10": {"surface_cell_ang": [[11.87, 0.0], [-4.94, 11.03]], "flat": {"shape": "planar", "raised_atoms": 0, "distances_between_neighbours_ang": [2.56, 2.6, 2.62, 2.68, 2.71, 2.72, 2.77, 2.8, 2.89], "each_atom's_nearest_in_the_slab_ang": ["O 2.84, Hf 3.17", "O 2.31", "O 2.18", "O 2.81", "O 2.31", "Hf 3.16, O 3.21, O 3.37"], "heights_over_the_clean_slab's_highest_atom_but_H_ang": [2.1, 1.94, 1.23, 1.77, 1.23, 2.05], "largest_move_of_a_slab_atom_but_H_ang": 0.28, "bader_charge_e": 0.11, "atoms'_Hirshfeld_moments_muB": [0.0, 0.0, 0.0, 0.0, 0.0, 0.0], "moment_of_the_cell_muB": 0.0, "highest_filled_and_lowest_empty_level_on_the_mesh_from_the_vacuum_eV": [-4.59, -3.01], "binding_within_the_cluster_lifted_off_and_frozen_eV": 9.07, "binding_of_that_frozen_cluster_to_the_slab_eV": 3.49, "distance_to_its_periodic_image_ang": 7.0, "atoms_from_its_middle_ang": ["Ag 1.01 2.25 0.38", "Ag 2.32 -0.18 0.22", "Ag -1.92 -1.92 -0.49", "Ag -0.38 0.05 0.05", "Ag -1.74 2.19 -0.49", "Ag 0.71 -2.39 0.33"], "nearest_slab_atoms_ang": ["O -3.11 -3.27 -1.72", "O 3.32 0.49 -1.74", "O -2.40 4.04 -1.71", "O -2.57 1.67 -3.08", "O 0.66 -0.54 -2.49", "O 0.56 3.30 -2.22", "O -3.33 -0.69 -2.76", "Hf -1.28 3.31 -3.24", "Hf 1.08 -2.59 -2.81", "Hf -1.37 -0.12 -3.03", "Hf 1.70 1.37 -2.59", "O -0.13 -4.21 -2.18", "O -0.98 -2.14 -3.60"]}, "heaped": {"shape": "three-dimensional", "raised_atoms": 1, "distances_between_neighbours_ang": [2.62, 2.64, 2.64, 2.66, 2.67, 2.8, 2.8, 2.81, 2.86, 2.93], "each_atom's_nearest_in_the_slab_ang": ["O 3.58", "O 2.97, Hf 3.06, O 3.35", "O 2.26", "O 2.56", "O 2.56", "O 2.24"], "heights_over_the_clean_slab's_highest_atom_but_H_ang": [2.7, 1.94, 1.8, 1.25, 1.83, 1.29], "largest_move_of_a_slab_atom_but_H_ang": 0.27, "bader_charge_e": 0.11, "atoms'_Hirshfeld_moments_muB": [0.0, 0.0, 0.0, 0.0, 0.0, 0.0], "moment_of_the_cell_muB": 0.0, "highest_filled_and_lowest_empty_level_on_the_mesh_from_the_vacuum_eV": [-4.73, -3.02], "binding_within_the_cluster_lifted_off_and_frozen_eV": 9.24, "binding_of_that_frozen_cluster_to_the_slab_eV": 3.37, "distance_to_its_periodic_image_ang": 7.6, "atoms_from_its_middle_ang": ["Ag -0.15 0.01 0.90", "Ag 0.81 -2.36 0.14", "Ag 2.31 0.00 0.00", "Ag -1.87 1.40 -0.55", "Ag 0.77 2.35 0.03", "Ag -1.88 -1.40 -0.51"], "nearest_slab_atoms_ang": ["O -2.87 -2.96 -1.78", "O 3.47 0.68 -1.81", "O -2.37 1.87 -3.01", "O 0.73 3.52 -2.25", "O -3.18 -0.50 -2.99", "O 0.05 -3.98 -2.24", "O 0.79 -0.34 -2.54", "Hf -1.19 0.08 -3.17", "Hf 1.87 1.57 -2.68", "Hf 1.26 -2.38 -2.90", "O -2.22 4.29 -1.78"]}}, "states_in_HSE06+D3(BJ)": {"flat": {"moment_of_the_cell_muB": 0.0, "highest_filled_and_lowest_empty_level_on_the_mesh_from_the_vacuum_eV": [-4.62, -2.68]}, "heaped": {"moment_of_the_cell_muB": 0.0, "highest_filled_and_lowest_empty_level_on_the_mesh_from_the_vacuum_eV": [-4.79, -2.69]}, "clean slab": {"band_edges_from_the_vacuum_on_a_2x2_mesh_through_Gamma_eV": [-7.52, -1.91]}, "D3's_part_of_heaped_less_flat_which_can_jump_with_coordination_eV": 0.04}, "lone_adatom": {"binding_against_the_free_atom_eV": {"r²SCAN+rVV10": 0.98, "PBEsol": 0.77, "rev-vdW-DF2": 0.69, "HSE06+D3(BJ)": 0.81}, "in_r²SCAN+rVV10": {"each_atom's_nearest_in_the_slab_ang": ["O 2.28"], "heights_over_the_clean_slab's_highest_atom_but_H_ang": [1.15], "largest_move_of_a_slab_atom_but_H_ang": 0.22, "bader_charge_e": 0.05, "atoms'_Hirshfeld_moments_muB": [0.6], "moment_of_the_cell_muB": 1.0, "highest_filled_and_lowest_empty_level_on_the_mesh_from_the_vacuum_eV": [-4.56, -3.37]}}, "free_atom's_unpaired_electrons": {"r²SCAN+rVV10": 1.0, "PBEsol": 1.0, "rev-vdW-DF2": 1.0, "HSE06+D3(BJ)": 1.0}, "bulk_metal_cohesive_energy_eV": {"r²SCAN+rVV10": 3.17, "PBEsol": 3.09, "rev-vdW-DF2": 2.77}, "clean_slab_in_r²SCAN+rVV10": {"band_edges_from_the_vacuum_on_a_2x2_mesh_through_Gamma_eV": [-6.84, -2.35]}, "other_runs": "Those of the lone adatom, the clean slab and the other references are in this pair's record of two atoms, and each smaller cluster's in its own.", "run_times": ["relaxations with a learned potential, and not DFT, 5 runs (114 atoms): 1 to 29 s each on one shared H100.", "search for a cluster's structures on the learned potential PET-MAD-S v1.6.0 (114 atoms): 797 s on 8 vCPUs (AMD EPYC).", "search for a cluster's structures on the learned potential PET-OMat-S v1.0.0 (114 atoms): 653 s on 8 vCPUs (AMD EPYC).", "r²SCAN+rVV10 points of a first look at a cluster, in the DFT code, 10 runs (114 atoms): 214 to 310 s each on 8 vCPUs (AMD EPYC).", "r²SCAN+rVV10 points of a first look at a cluster (first steps chosen on PET-MAD-S v1.6.0, corrected to them), in the DFT code, 7 runs (114 atoms): 238 to 303 s each on 8 vCPUs (AMD EPYC, Intel Xeon).", "r²SCAN+rVV10 points of a first look at a cluster (first steps chosen on PET-OMat-S v1.0.0, corrected to them), in the DFT code, 6 runs (114 atoms): 218 to 759 s each on 8 vCPUs (AMD EPYC).", "r²SCAN+rVV10 points that relax a cluster, in the DFT code, 5 runs (114 atoms): 65 to 196 s each on 8 vCPUs (AMD EPYC, Intel Xeon).", "r²SCAN+rVV10 points that relax a cluster (first steps chosen on PET-OMat-S v1.0.0, corrected to them), in the DFT code, 3 runs (114 atoms): 149 to 307 s each on 8 vCPUs (AMD EPYC).", "r²SCAN+rVV10 points that relax a cluster (first steps chosen on PET-MAD-S v1.6.0, corrected to them), in the DFT code (114 atoms): 261 s on 8 vCPUs (AMD EPYC).", "r²SCAN+rVV10 points that relax a cluster, with the search for lower states, in the DFT code, 3 runs (114 atoms): 542 to 958 s each on 16 vCPUs (AMD EPYC).", "PBEsol points that relax a cluster, with the search for lower states, in the DFT code, 2 runs (114 atoms): 210 to 302 s each on 16 vCPUs (AMD EPYC).", "rev-vdW-DF2 points that relax a cluster, with the search for lower states, in the DFT code, 2 runs (114 atoms): 361 to 381 s each on 16 vCPUs (AMD EPYC).", "HSE06+D3(BJ) single point of a cluster on its slab, with the search for lower states, in the DFT code, 2 runs (114 atoms): 94 to 96 s each on one H200.", "r²SCAN+rVV10 single points of a cluster lifted off its slab, with the search for lower states, in the DFT code, 2 runs (6 atoms): 40 to 60 s each on 8 vCPUs (AMD EPYC)."]}